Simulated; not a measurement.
{"series": "Reactions of Mo((CH3)3CN)2Cl2 in the gas: abstraction at Mo–Cl", "what_changes": "the other molecule", "about": "These values are gathered from the members' own records, and the series may have further members that aren't given here. A pair of members is compared in the methods that have both. The methods disagree on it if two put it in opposite orders, each by more than any stated margin, and it's otherwise too close to tell if one is within that margin. Signs are counted likewise. A percentage is null where the mean size is within the margin. Agreement between methods doesn't show that they're right.", "quantities": [{"quantity": "the reaction's enthalpy at 298 K, in kJ/mol", "methods_and_checks": ["Single points in def2-TZVPD in PySCF, on ωB97X-D3(BJ) structures (or in a few cases ωB97X-V's) that the learned potential OrbMol-v2 proposed, with harmonic thermal terms. Each is one reaction of free molecules in the gas, which was listed by rule, and the pair may react faster in another way. Against measurements on small molecules, ωB97M-V missed three of our five marks. Its reaction enthalpies are off by 7 kJ/mol on average (8%) in 27 cases with no transition metal, which passed, and by 20 (24%) in 14 with one, which missed. Its 16 rates of abstraction are off threefold on average, which passed. Its 12 other rates are off twentyfold, and their changes between like cases by 106%, which missed. The worst are its only two of transition metals: Ti(NMe2)4 with NH3 is ten million times too slow, for no known reason, and Fe(CO)4 with H2, which changes spin, 20,000 times too fast. Its 20 activation energies are off by 7 kJ/mol (42%), which missed. In that order CCSD(T), which lacks that Ti case, is off by 6%, 16%, elevenfold, eightfold and 21%. Four more cases have no calculated rate. Nearly all the rates are of silanes and germanes, and none is of Mo, W, Ru, Rh or Ir, nor of an exchange between centres, a silylation, an addition to an oxo or a transfer of O."], "members": [{"member": "Mo((CH3)3CN)2Cl2 + CH3 → Mo((CH3)3CN)2Cl + CH3Cl", "ωB97M-V": 45.7, "PW6B95-D3(BJ)": 55.3, "PBE0-D3(BJ)": 60.3, "r²SCAN-D4": 87.1}, {"member": "Mo((CH3)3CN)2Cl2 + H → Mo((CH3)3CN)2Cl + HCl", "note": "Its own record has doubts.", "ωB97M-V": -30.6, "PW6B95-D3(BJ)": -18.6, "PBE0-D3(BJ)": -11.7, "r²SCAN-D4": -4.0}, {"member": "Mo((CH3)3CN)2Cl2 + SiCl3 → Mo((CH3)3CN)2Cl + SiCl4", "note": "Its own record has doubts.", "ωB97M-V": -63.6, "PW6B95-D3(BJ)": -40.0, "PBE0-D3(BJ)": -35.2, "r²SCAN-D4": -21.1}, {"member": "Mo((CH3)3CN)2Cl2 + SiH3 → Mo((CH3)3CN)2Cl + SiH3Cl", "note": "Its own record has doubts.", "ωB97M-V": -61.0, "PW6B95-D3(BJ)": -44.6, "PBE0-D3(BJ)": -35.8, "r²SCAN-D4": -21.3}], "agreement": {"margin": 4.0, "all methods": {"on_each_member's_sign": {"agree": 3, "disagree": 0, "too_close_to_tell": 1}, "on_each_pair's_order": {"agree": 5, "disagree": 0, "too_close_to_tell": 1}}, "PW6B95-D3(BJ) against ωB97M-V": {"on_each_member's_sign": {"agree": 4, "disagree": 0}, "on_each_pair's_order": {"agree": 5, "disagree": 0, "too_close_to_tell": 1}, "mean_difference": 15.4, "mean_absolute_difference_as_percent_of_the_mean_size": 30.7, "mean_absolute_difference_in_changes_between_members_as_percent_of_their_mean_size": 13.0}, "PBE0-D3(BJ) against ωB97M-V": {"on_each_member's_sign": {"agree": 4, "disagree": 0}, "on_each_pair's_order": {"agree": 5, "disagree": 0, "too_close_to_tell": 1}, "mean_difference": 21.8, "mean_absolute_difference_as_percent_of_the_mean_size": 43.4, "mean_absolute_difference_in_changes_between_members_as_percent_of_their_mean_size": 13.3}, "r²SCAN-D4 against ωB97M-V": {"on_each_member's_sign": {"agree": 3, "disagree": 0, "too_close_to_tell": 1}, "on_each_pair's_order": {"agree": 5, "disagree": 0, "too_close_to_tell": 1}, "mean_difference": 37.5, "mean_absolute_difference_as_percent_of_the_mean_size": 74.8, "mean_absolute_difference_in_changes_between_members_as_percent_of_their_mean_size": 13.8}}}, {"quantity": "the enthalpy of the fastest path's highest saddle over the free reactants at 298 K, in kJ/mol", "methods_and_checks": ["Single points in def2-TZVPD in PySCF, on ωB97X-D3(BJ) structures (or in a few cases ωB97X-V's) that the learned potential OrbMol-v2 proposed, with harmonic thermal terms. Each is one reaction of free molecules in the gas, which was listed by rule, and the pair may react faster in another way. Against measurements on small molecules, ωB97M-V missed three of our five marks. Its reaction enthalpies are off by 7 kJ/mol on average (8%) in 27 cases with no transition metal, which passed, and by 20 (24%) in 14 with one, which missed. Its 16 rates of abstraction are off threefold on average, which passed. Its 12 other rates are off twentyfold, and their changes between like cases by 106%, which missed. The worst are its only two of transition metals: Ti(NMe2)4 with NH3 is ten million times too slow, for no known reason, and Fe(CO)4 with H2, which changes spin, 20,000 times too fast. Its 20 activation energies are off by 7 kJ/mol (42%), which missed. In that order CCSD(T), which lacks that Ti case, is off by 6%, 16%, elevenfold, eightfold and 21%. Four more cases have no calculated rate. Nearly all the rates are of silanes and germanes, and none is of Mo, W, Ru, Rh or Ir, nor of an exchange between centres, a silylation, an addition to an oxo or a transfer of O."], "members": [{"member": "Mo((CH3)3CN)2Cl2 + CH3 → Mo((CH3)3CN)2Cl + CH3Cl", "ωB97M-V": 87.3, "PW6B95-D3(BJ)": 72.1, "PBE0-D3(BJ)": 71.7, "r²SCAN-D4": 72.7}, {"member": "Mo((CH3)3CN)2Cl2 + H → Mo((CH3)3CN)2Cl + HCl", "note": "Its own record has doubts.", "ωB97M-V": -13.6, "PW6B95-D3(BJ)": -16.8, "PBE0-D3(BJ)": -17.0, "r²SCAN-D4": -23.0}, {"member": "Mo((CH3)3CN)2Cl2 + SiCl3 → Mo((CH3)3CN)2Cl + SiCl4", "note": "Its own record has doubts.", "ωB97M-V": -0.6, "PW6B95-D3(BJ)": -7.2, "PBE0-D3(BJ)": -7.1, "r²SCAN-D4": 1.8}, {"member": "Mo((CH3)3CN)2Cl2 + SiH3 → Mo((CH3)3CN)2Cl + SiH3Cl", "note": "Its own record has doubts.", "ωB97M-V": -46.2, "PW6B95-D3(BJ)": -46.4, "PBE0-D3(BJ)": -41.3, "r²SCAN-D4": -29.5}], "agreement": {"margin": 4.0, "all methods": {"on_each_member's_sign": {"agree": 3, "disagree": 0, "too_close_to_tell": 1}, "on_each_pair's_order": {"agree": 6, "disagree": 0}}, "PW6B95-D3(BJ) against ωB97M-V": {"on_each_member's_sign": {"agree": 3, "disagree": 0, "too_close_to_tell": 1}, "on_each_pair's_order": {"agree": 6, "disagree": 0}, "mean_difference": -6.3, "mean_absolute_difference_as_percent_of_the_mean_size": 17.1, "mean_absolute_difference_in_changes_between_members_as_percent_of_their_mean_size": 11.7}, "PBE0-D3(BJ) against ωB97M-V": {"on_each_member's_sign": {"agree": 3, "disagree": 0, "too_close_to_tell": 1}, "on_each_pair's_order": {"agree": 6, "disagree": 0}, "mean_difference": -5.15, "mean_absolute_difference_as_percent_of_the_mean_size": 20.6, "mean_absolute_difference_in_changes_between_members_as_percent_of_their_mean_size": 15.6}, "r²SCAN-D4 against ωB97M-V": {"on_each_member's_sign": {"agree": 3, "disagree": 0, "too_close_to_tell": 1}, "on_each_pair's_order": {"agree": 6, "disagree": 0}, "mean_difference": -1.22, "mean_absolute_difference_as_percent_of_the_mean_size": 29.2, "mean_absolute_difference_in_changes_between_members_as_percent_of_their_mean_size": 25.6}}}]}